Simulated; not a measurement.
{"property": "local vibrational modes of a defect", "host": "zinc-blende GaAs", "formula": "GaAs", "defect": "N on a site of As paired with Sn on a site of Ga", "symbol": "N_As–Sn_Ga", "charge": "-1", "space_group_of_the_host": "F-43m", "series": ["Local modes of N on a site of As paired with another defect, in zinc-blende GaAs", "Local modes of N_As–Sn_Ga in zinc-blende GaAs, by charge", "Local modes of N_As–Sn_Ga(-1) across hosts"], "method": "Every value is calculated by DFT, and not measured, in the plane-wave PAW program VASP 6.6.1, and is in the meta-GGA r²SCAN unless it's under another method's name. The cell has 64 sites, on the lattice of r²SCAN in our DFT code, with a shifted 2×2×2 k-mesh, a cutoff of 500 eV and the PAW files As_GW, Ga_d_GW, N_GW_new and Sn_d. Its charge has a uniform background, and its forces no correction for that. Each run began with a rough one in PBEsol, from neutral atoms, whose mismatch in charge can set off a BRMIX warning there. The form and spin that it starts from were the lowest at this charge in HSE06, in a search of many sites, shapes and spins in our DFT code, on an earlier build, in which this charge is stable for some Fermi levels. That leaves out states whose carrier spreads into the host's bands. Such a search misses a lower form in about 4% of cases. r²SCAN relaxed that start, and moved the light atom (N#1) by ±0.02 Å along three axes. The other force constants began as the perfect supercell's in r²SCAN, with guessed springs for new bonds. Those that a local mode needs were then calculated, by further moves along it, until at least 95% of it lay along calculated moves. That analysis is by our own code. To compare methods, r²SCAN, the screened hybrid HSE06 and the GGAs PBEsol and RPBE were each set to relax the defect in a cell of 64 sites with one k-point, and to move it there along the highest of those modes, up to three (only the highest of a degenerate set), allowing for a small change in their shape. All keep that one lattice. Each method's own would change its values. There is no dispersion term, spin–orbit coupling, temperature or zero-point expansion of the lattice.", "lab_check": "For modes of heavier atoms, r²SCAN passed a check against 45 measured lines in semiconductors, with none in an oxide. It found no mode for one. Its harmonic values of the rest were 2.0% off on average and 9% at worst, and its changes between defects in one host were 8% off, with the right sign in 269 of the 270 that were over 3%. HSE06 was about 2% off, and PBEsol and RPBE 3 to 4% too low. Over both H and heavier atoms, 45 isotope shifts were 4.6% off. Most of the measured lines were read in abstracts, reviews and tables, and no mode in a gap of the host's bands was among them.", "known_error": "No larger cell was tried in this host. In silicon, a cell of this size with this k-mesh mostly gave wavenumbers up to 3% lower than one of 216 sites, and another structure for H beside Pt or Ag. Harder PAW files at 950 eV changed 115 defects' modes by 0.5% on average and 7% at most. Moving every atom changed three defects' by at most 0.2%. A mode near a band's edge can count as local in one cell and not in another, and one can be missed if it's weakly localised, above all in a gap, or if it lies mostly on a displaced neighbour. Under 1,000 cm⁻¹ HSE06's values, which come from its forces, are now and then rough. ", "definitions": "A local mode here lies outside the perfect crystal's phonon bands (over 1% above their top, or in a gap and 2.5% clear of them), and has at least 30% of its kinetic energy on the light atoms and their neighbours. The defect's other atoms may have modes of their own, which are given apart, and only where they were calculated and lie over 2% above the bands. The point group is that of the atoms within about 3 Å of the defect, to 0.05 Å. Modes that it makes degenerate are given as one, at their mean, since the cell's shape and its k-points can split them, and can lower the point group too. Wavenumbers are harmonic unless they're called anharmonic, and are for each element's commonest isotope. Whether a mode shows in infrared absorption or Raman scattering isn't calculated. A light atom's force constants and own wavenumbers are with every other atom held, along its three principal axes, and aren't lines of a spectrum. Its quartiles are those of the wavenumbers among which its kinetic energy along that axis is shared once all atoms move. Inside the host's bands these are rough, since they rest mostly on the perfect crystal's force constants, and are no sharp lines. A small v is a vacancy.", "notes": ["PBEsol has no values, as by our test it relaxed to another structure, or put the unpaired electrons elsewhere.", "RPBE has no values, as by our test it relaxed to another structure, or put the unpaired electrons elsewhere."], "structure_in_r²SCAN": {"shape": "One N lies 0.77 Å from a 4-fold site of As, with 3 Ga at 1.93 Å. One Sn lies 0.39 Å from a 4-fold site of Ga, with 3 As at 2.69 to 2.70 Å and 1 N at 2.83 Å. Those two atoms are 2.83 Å apart.", "point_group": "C3v", "atoms_Å": {"N#1": "0.000 0.000 0.000", "Ga#2": "-1.488 -0.871 -0.870", "Ga#3": "0.871 1.488 -0.870", "Ga#4": "0.871 -0.870 1.490", "Sn#5": "-1.631 1.633 1.643"}, "largest_force_left_eV/Å": 0.009}, "electrons_in_r²SCAN": {"net_spin_μB": 0, "least_gap_within_one_spin_at_the_k_point_eV": 0.6, "energies_of_other_net_spins_above_it_unrelaxed_with_64_sites_and_one_k_point_eV": {"2 μB": 0.94}}, "top_of_the_host's_phonon_bands_in_r²SCAN": "285 cm⁻¹, from the force constants of a perfect cell of 216 sites. Those lack the long-range field of the longest longitudinal optical waves, which may lie higher, or in a gap. Without that field a gap among the optical bands can also close, and a mode in it then isn't listed.", "local_modes": [{"r²SCAN_wavenumber_cm⁻¹": 606, "degeneracy": 2, "split_in_this_cell_into_cm⁻¹": [607, 605], "lies": "112% above the host's phonon bands", "shares_of_its_kinetic_energy": {"N#1": 0.91, "Ga#2": 0.03, "Ga#4": 0.03, "Ga#3": 0.03}, "isotopes_in_r²SCAN": [{"change": "¹⁵N in place of ¹⁴N at N#1", "wavenumber_cm⁻¹": 587, "shift_cm⁻¹": -18.7}], "by_method_with_64_sites_and_one_k_point_cm⁻¹": {"r²SCAN": 575, "HSE06": 606}, "methods'_range_as_%_of_their_mean": 5.2}], "light_atoms_in_r²SCAN": [{"atom": "N#1", "neighbours_Å": {"Ga#3": 1.931, "Ga#2": 1.931, "Ga#4": 1.933}, "principal_axes": [{"axis": "0.72 0.69 0.03", "force_constant_eV/Å²": 17.4, "own_wavenumber_cm⁻¹": 582, "quartiles_cm⁻¹": [610, 610, 610]}, {"axis": "-0.38 0.43 -0.82", "force_constant_eV/Å²": 17.3, "own_wavenumber_cm⁻¹": 580, "quartiles_cm⁻¹": [610, 610, 610]}, {"axis": "0.58 -0.58 -0.58", "force_constant_eV/Å²": 1.54, "own_wavenumber_cm⁻¹": 173, "quartiles_cm⁻¹": [150, 170, 170]}]}], "bonds_by_method_with_64_sites_and_one_k_point_Å": {"mean from N#1 to Ga#3, Ga#2 and Ga#4": {"r²SCAN": 1.971, "HSE06": 1.947}}, "host_crystal": {"primitive_cell_Å": ["2.8340 -2.8341 0.0000", "-2.8340 0.0000 -2.8340", "2.8340 2.8341 0.0000"], "supercell_matrices": {"64 sites": [[2, 4, 2], [2, 0, 2], [2, 0, -2]]}}, "run_times": ["r²SCAN relaxation, force constants and local modes, in VASP, in the small cell, on a 2×2×2 k-mesh (64 atoms): 4,228 s on 32 vCPUs (AMD EPYC).", "r²SCAN relaxation and displacements, in VASP, in the small cell (64 atoms): 1,847 s on 16 vCPUs (AMD EPYC).", "HSE06 relaxation and displacements, in VASP, in the small cell (64 atoms): 2,053 s on 32 vCPUs (AMD EPYC).", "PBEsol relaxation and displacements, in VASP, in the small cell (64 atoms): 646 s on 16 vCPUs (AMD EPYC).", "RPBE relaxation and displacements, in VASP, in the small cell (64 atoms): 477 s on 16 vCPUs (AMD EPYC).", "r²SCAN single point at another spin, in VASP, in the small cell (64 atoms): 141 s on 32 vCPUs (AMD EPYC)."]}